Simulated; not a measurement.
{"formula": "Mg2Ni3Ir", "space_group": "P6_3/mmc", "property": "Bader charges", "method": {"name": "r²SCAN, with Bader's analysis of the density", "program": "our DFT code", "known_error": "In our tests on over 100 crystals, our DFT code's and VASP's mean charges of an element differed by 0.01 e in the median, and by about 0.3 e at most, in perchlorates, where our DFT code's match a calculation with all the electrons."}, "notes": ["A Bader charge is not an oxidation state: in a salt it's usually smaller, and in an alloy it also counts how the atoms share the space.", "Our own script averages the atoms' charges, and gives any maximum of the density on a bond between two like atoms of a non-metal or metalloid to those atoms.", "Electrons between the atoms, as in an electride, count as an atom's unless the density has a maximum there.", "The values leave out spin–orbit coupling."], "caution": "The crystal's structure or ground state is in some doubt; see the notes after the results.", "values": {"mean_charges_e": {"Mg": 1.61, "Ni": -0.52, "Ir": -1.67}, "mean_basin_volumes_Å3": {"Mg": 5.5, "Ni": 15.1, "Ir": 24.8}}, "structure": {"cell": {"a": 4.794, "c": 8.163}, "sites": [["Mg", "4f", "1/3", "2/3", 0.0634], ["Ni", "6h", 0.8292, 0.6584, 0.25], ["Ir", "2a", 0, 0, 0]], "relaxed_in": "r²SCAN", "starting_structure": "a guess, made by putting other elements into another crystal's structure, and relaxing or resizing it with learned potentials"}, "ground_state": {"method": "r²SCAN", "program": "our DFT code", "energy_above_hull_meV_per_atom": 0, "magnetic_order": "ferromagnetic"}, "notes_on_the_results": {"notes": ["The remaining notes are on the crystal's structure and ground state.", "Learned potentials relaxed some other structures of this formula and put them higher, and DFT didn't calculate them, so one may still be lower.", "DFT often gives a metal weak moments that the real one lacks, so this one's may not be real."]}, "run_times": {"this_property": ["Our DFT code, r²SCAN single point with Bader charges (12 atoms, 726 k-points, spin-polarised): 25 s on 16 vCPUs (AMD EPYC)."]}}